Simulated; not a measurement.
{"material": "Fm-3m PbS(110) on Ia-3d Gd₃Ga₅O₁₂(110)", "family": "junctions of semiconductors and insulators", "design": {"substrate": "Gd3Ga5O12", "film": "PbS", "fit": 1}, "method": "One abrupt interface between two stoichiometric slabs in vacuum, at 0 K, with the film strained to the substrate. Indices are on the axes of each space group's standard setting. Each crystal was relaxed beforehand in r²SCAN+rVV10 in VASP. The learned potential PET-MAD ranked its faces and endings, and with D3 chose the arrangement, and but for magnetic metals and some other magnets set the film's thinning and inner displacements and each slab's far face, which DFT holds as they are. r²SCAN+rVV10 in our DFT code (PAW, 480 eV, dipole correction) relaxed up to 6 Å on each side of the interface, and the same atoms of each slab alone, for up to three pairs of endings. The values are those of the pair with the highest work of separation less the cost of its two cuts, which is the potential's less what the bare slabs gain in DFT. Band edges are those of the unstrained bulk crystals in HSE06, plus any spin–orbit shift, lined up by the atoms' potentials in each slab's middle, and followed to the interface along any field there. The spin–orbit shifts of PbS are HSE06's own, on that build. They're how far the whole zone's edges move, against the mean potential, when the coupling is turned on. The spin–orbit shifts of Gd₃Ga₅O₁₂ are from r²SCAN in VASP.", "check_against_measurements": {"summary": "The valence offsets were compared with published measurements on 103 pairs, whatever face was measured, and the conduction offsets on 40, many of them derived from measured gaps. They were 0.91 and 0.93 eV off (root mean square). Half of the valence offsets were within 0.38 eV, but 19 missed by over 1 eV, and the worst by 3.9 eV. Sorted afterwards, those with a face that is said to be made neutral by a partly filled plane, or with a warning of a field, did no better than predicting no change, and those with a gap of over 6 eV were about 1.2 eV off. The work and the dipole are unchecked. About a fifth of the library was added after this comparison: most of its magnets, ordered alloys and semimetals, every crystal of over 24 atoms, and those with Pr, Nd or a noble gas.", "properties": {"valence offset": {"bar": "missed, with a mean error in a change of 0.92 eV, against a bar of 0.35 and 1.76 for predicting no change", "least_change_taken_as_resolved": "0.95 eV"}, "conduction offset": {"bar": "missed, with a mean error in a change of 0.70 eV, against a bar of 0.35 and 1.42 for predicting no change", "least_change_taken_as_resolved": "0.95 eV"}}}, "known_limit": "Where our DFT code holds a lanthanide's 4f shell in the core, it uses pslibrary's PAW files with an added f projector. That projector was set by agreement with VASP, so a repeat in VASP isn't wholly independent. Our DFT code often warns that a k-mesh, which is shifted off Γ, lacks the crystal's symmetry. For 107 bulk crystals with that warning, the HSE06 gaps were within 0.1 eV of VASP's. Its effect on the slabs is untested.", "warnings": ["The 4f electrons of Gd are held in the core, as for a trivalent atom, by pslibrary's PAW files with an added f projector that was set by agreement with VASP.", "Only those faces of Gd₃Ga₅O₁₂ that have small cells were tried, so it may have one of lower energy.", "Nothing tests how far the two crystals would react in time, or whether this interface could be grown. Other faces, endings or oxygen contents can give very different values."], "caution": "Some of these results are doubtful; see the notes after them.", "substrate": {"formula": "Gd3Ga5O12", "space_group": "Ia-3d", "lattice_lengths_A": [12.321, 12.321, 12.321], "face": "(110)", "cells_in_the_ending": 1, "outer_planes_before_relaxing": "O, GdGa at 0.4 Å, O₃ at 0.9 Å, Gd₂Ga₂O₄ at 1.6 Å (the cut goes through a plane of O₄, and leaves it partly filled, with O)", "on_the_relaxed_bare_face": "each element's outermost atom lies at a depth of 0.0 Å for O, 0.7 Å for Gd and 0.7 Å for Ga", "hse06_gap_eV": 5.2, "r2scan_rvv10_gap_without_spin_orbit_coupling_eV": 4.09, "spin_orbit_coupling_included": true, "bare_ionisation_energy_eV": 6.67, "bare_electron_affinity_eV": 1.47}, "film": {"formula": "PbS", "space_group": "Fm-3m", "lattice_lengths_A": [5.944, 5.944, 5.944], "face": "(110)", "cells_in_the_ending": 1, "outer_planes_before_relaxing": "PbS, PbS at 2.1 Å", "on_the_relaxed_bare_face": "each element's outermost atom lies at a depth of 0.0 Å for Pb and 0.1 Å for S", "note": "The lattice lengths are the unstrained crystal's, and the bare levels the strained film's.", "hse06_gap_eV": 0.3, "r2scan_rvv10_gap_without_spin_orbit_coupling_eV": 0.59, "spin_orbit_coupling_included": true, "bare_ionisation_energy_eV": 4.6, "bare_electron_affinity_eV": 4.3}, "fit": "4 cells of PbS(110) on 1 of Gd₃Ga₅O₁₂(110), with [1-11] along [1-1-1], in 107.3 Å² and 288 atoms; the film is strained by +3.6% and +3.6% in the plane and −3.0% along its normal", "values": {"valence_offset_eV": 3.13, "conduction_offset_eV": -1.77, "work_of_separation_J_per_m2": 1.33, "shortest_distance_across_A": 2.23, "interface_dipole_eV": 1.06, "alignment": "straddling (type I), with the lower conduction edge in PbS and the higher valence edge in PbS"}, "standard_errors": {}, "definitions": {"valence_offset_eV": "The film's valence edge less the substrate's.", "conduction_offset_eV": "The film's conduction edge less the substrate's.", "work_of_separation_J_per_m2": "The energy to part the interface into two relaxed slabs, with the film still strained.", "shortest_distance_across_A": "The shortest distance between an atom of the substrate and one of the film.", "interface_dipole_eV": "How far joining raises the film's levels against the substrate's, from where a common vacuum level puts them."}, "search": ["the learned potential PET-MAD, with D3's dispersion, relaxed 32 placings, and has a work of separation of 1.32 J/m² for this one", "Gd₃Ga₅O₁₂ ends, before relaxing and in one cell of its face, in O, GdGa at 0.4 Å, O₃ at 0.9 Å, Gd₂Ga₂O₄ at 1.6 Å (the cut goes through a plane of O₄, and leaves it partly filled, with O)", "PbS ends, before relaxing and in one cell of its face, in PbS, PbS at 2.1 Å", "the potential has no spin, and was given Y in place of Gd"], "other_endings": [], "bonding": "shortest distance across 2.23 Å (Pb–O, the film's atom first); contacts within 1.17 times their covalent radii and 0.7 Å of both atoms' shortest: Pb–O 4.7 per nm² at 2.23–2.48 Å, S–Ga 1.9 per nm² at 2.27 Å, S–Gd 2.8 per nm² at 2.77–2.96 Å", "structure": {"cell_A": [[10.67, 0.0, 0.0], [-3.557, 10.06, 0.0], [0.0, 0.0, 57.6]], "symbols": "O Gd Ga O O O Gd Gd Ga Ga O O O O O O O O Ga Ga Ga Ga O O O O O O O O Gd Gd Ga Ga O O O O Gd Gd Ga Ga O O O O Gd Gd Ga Ga O O O O O O O O Ga Ga Ga Ga O O O O O O O O Gd Gd Ga Ga O O O O Gd Gd Ga Ga O O O O Gd Gd Ga Ga O O O O O O O O Ga Ga Ga Ga O O O O O O O O Gd Gd Ga Ga O O O O Gd Gd Ga Ga O O O O Gd Gd Ga Ga O O O O O O O O Ga Ga Ga Ga O O O O O O O O Gd Gd Ga Ga O O O O Gd Gd Ga Ga O O O O Gd Gd Ga Ga O O O O O O O O Ga Ga Ga Ga O O O O O O O O Gd Gd Ga Ga O O O Gd Ga O Pb S Pb S Pb S Pb S Pb S Pb S Pb S Pb S Pb S Pb S Pb S Pb S Pb S Pb S Pb S Pb S Pb S Pb S Pb S Pb S Pb S Pb S Pb S Pb S Pb S Pb S Pb S Pb S Pb S Pb S Pb S Pb S Pb S Pb S Pb S Pb S Pb S Pb S Pb S Pb S Pb S Pb S Pb S Pb S", "substrate_atoms": 200, "positions_from_the_learned_potential_A": [[2.56, 2.53, 6.77], [6.32, 5.04, 7.47], [4.1, 2.23, 7.47], [5.38, 1.04, 7.57], [2.32, 5.17, 7.84], [-0.43, 5.06, 7.77], [0.99, 3.29, 8.06], [0.98, 6.77, 8.3], [4.29, 8.15, 8.44], [8.16, 1.79, 8.38], [9.82, 1.32, 8.03], [2.63, 8.53, 8.12], [7.59, 6.22, 8.53], [4.85, 3.75, 8.4], [4.89, 6.44, 8.43], [7.63, 3.52, 8.39], [0.24, 8.87, 9.01], [1.49, 1.21, 9.12], [-0.01, 0.18, 9.4], [-1.66, 5.09, 9.21], [3.52, 5.0, 9.26], [1.76, 10.02, 9.13], [7.11, 1.03, 9.63], [5.54, 8.97, 9.43], [2.28, 3.66, 10.03], [-0.49, 6.43, 10.08], [-0.56, 3.7, 10.09], [2.34, 6.36, 10.16], [-2.67, 8.69, 10.29], [4.42, 1.46, 10.29], [6.35, 6.92, 10.33], [6.22, 3.09, 10.38], [2.61, 1.88, 10.38], [-0.85, 8.24, 10.3], [4.83, 4.97, 10.76], [7.64, 5.02, 10.81], [2.27, 9.33, 11.04], [10.12, 0.77, 11.13], [0.89, 5.03, 11.44], [7.97, 0.0, 11.53], [2.67, 7.58, 11.48], [9.74, 2.55, 11.46], [4.48, 7.76, 11.82], [7.96, 2.33, 11.87], [-0.49, 8.73, 12.07], [2.25, 1.33, 12.1], [4.44, 0.62, 12.49], [-2.65, 9.42, 12.54], [8.01, 5.63, 12.51], [4.44, 4.42, 12.49], [5.45, 2.86, 12.53], [7.01, 7.2, 12.53], [0.12, 3.26, 12.79], [1.66, 6.8, 12.79], [-0.87, 5.91, 12.88], [2.65, 4.15, 12.88], [5.8, 9.47, 13.38], [6.64, 0.59, 13.38], [7.11, 2.51, 13.61], [1.78, 2.51, 13.61], [5.34, 7.54, 13.61], [0.0, 7.54, 13.61], [4.87, 5.62, 13.85], [7.58, 4.44, 13.85], [0.87, 9.18, 14.34], [0.91, 0.88, 14.34], [3.43, 1.77, 14.43], [-1.66, 8.29, 14.43], [8.77, 2.18, 14.67], [3.68, 7.88, 14.67], [-0.89, 4.4, 14.7], [2.67, 5.66, 14.7], [2.67, 9.43, 14.7], [9.78, 0.63, 14.7], [0.47, 6.38, 15.16], [1.31, 3.68, 15.16], [6.21, 7.36, 15.39], [6.24, 2.7, 15.39], [2.67, 0.0, 15.79], [6.22, 5.03, 15.79], [-2.67, 7.54, 15.79], [4.45, 2.51, 15.79], [8.42, 5.79, 16.18], [4.03, 4.27, 16.18], [9.42, 0.05, 16.42], [3.03, 10.01, 16.42], [4.45, 8.17, 16.88], [8.0, 1.89, 16.88], [0.89, 3.14, 16.88], [0.89, 6.92, 16.88], [2.69, 6.48, 16.91], [-0.91, 3.58, 16.91], [4.08, 1.31, 17.15], [-2.3, 8.75, 17.15], [1.25, 1.37, 17.24], [0.52, 8.69, 17.24], [7.24, 3.95, 17.73], [5.21, 6.11, 17.73], [3.56, 5.03, 17.97], [5.34, 0.0, 17.97], [0.0, 0.0, 17.97], [-1.78, 5.03, 17.97], [-0.12, 6.11, 18.2], [1.9, 3.95, 18.2], [5.86, 8.69, 18.69], [6.59, 1.37, 18.69], [3.03, 8.75, 18.79], [9.42, 1.31, 18.79], [4.43, 3.58, 19.02], [8.02, 6.48, 19.02], [2.67, 1.89, 19.06], [-0.89, 8.17, 19.06], [6.22, 6.92, 19.06], [6.22, 3.14, 19.06], [-2.3, 10.01, 19.51], [4.08, 0.05, 19.51], [-1.31, 4.27, 19.75], [3.09, 5.79, 19.75], [8.0, 0.0, 20.14], [0.89, 5.03, 20.14], [-0.89, 2.51, 20.14], [2.67, 7.54, 20.14], [0.91, 2.7, 20.54], [0.87, 7.36, 20.54], [6.64, 3.68, 20.78], [5.8, 6.38, 20.78], [8.0, 5.66, 21.23], [4.45, 4.4, 21.23], [4.45, 0.63, 21.23], [-2.67, 9.43, 21.23], [-1.66, 7.88, 21.27], [3.43, 2.18, 21.27], [3.68, 8.29, 21.5], [8.77, 1.77, 21.5], [6.24, 0.88, 21.6], [6.21, 9.18, 21.6], [2.25, 4.44, 22.09], [-0.47, 5.62, 22.09], [0.0, 7.54, 22.32], [5.34, 7.54, 22.32], [1.78, 2.51, 22.32], [7.11, 2.51, 22.32], [1.31, 0.59, 22.56], [0.47, 9.47, 22.56], [7.98, 4.15, 23.05], [4.46, 5.91, 23.05], [6.99, 6.8, 23.14], [5.46, 3.26, 23.14], [1.67, 7.22, 23.39], [0.12, 2.84, 23.41], [2.68, 9.41, 23.36], [9.78, 0.63, 23.4], [-0.88, 4.4, 23.43], [2.66, 5.67, 23.39], [7.6, 1.31, 23.83], [4.86, 8.72, 23.88], [2.61, 2.3, 24.12], [-0.86, 7.77, 24.11], [6.23, 5.03, 24.45], [2.65, 0.01, 24.41], [4.39, 2.57, 24.46], [-2.66, 7.57, 24.46], [4.82, 0.79, 24.76], [-3.04, 9.32, 24.95], [2.29, 5.05, 25.07], [-0.51, 4.95, 25.16], [0.91, 3.13, 25.63], [0.99, 6.89, 25.61], [4.43, 8.17, 25.59], [7.99, 1.85, 25.54], [9.79, 1.41, 25.63], [2.63, 8.68, 25.62], [7.68, 6.36, 25.79], [4.81, 3.76, 25.79], [4.88, 6.42, 25.91], [7.59, 3.59, 25.88], [0.13, 9.03, 26.45], [1.65, 1.09, 26.62], [-0.01, 0.05, 26.77], [8.87, 4.99, 26.67], [3.56, 5.07, 26.66], [5.23, 0.17, 26.48], [6.96, 0.96, 26.82], [5.45, 8.93, 26.95], [2.37, 3.65, 27.36], [-0.56, 6.49, 27.38], [-0.51, 3.71, 27.49], [2.32, 6.36, 27.35], [-2.75, 8.64, 27.86], [4.54, 1.49, 27.65], [6.36, 6.73, 27.67], [6.18, 3.25, 27.68], [2.77, 1.91, 27.9], [-1.1, 8.2, 27.46], [4.87, 4.98, 28.16], [7.59, 5.01, 28.06], [9.94, 0.9, 28.55], [4.34, 10.0, 28.58], [9.44, 2.7, 28.85], [7.63, 2.14, 29.1], [0.66, 7.32, 50.83], [2.18, 9.48, 50.75], [4.1, 0.87, 48.98], [-1.28, 8.34, 49.06], [0.51, 7.11, 46.74], [2.5, 9.92, 46.7], [4.16, 0.95, 44.76], [-1.17, 8.49, 44.76], [0.61, 7.24, 42.72], [2.38, 9.75, 42.72], [4.16, 0.95, 40.69], [-1.17, 8.49, 40.69], [0.61, 7.24, 38.65], [2.38, 9.75, 38.65], [4.16, 0.95, 36.61], [-1.17, 8.49, 36.61], [0.53, 7.21, 34.46], [2.45, 9.92, 34.61], [4.12, 0.75, 32.03], [-1.04, 8.68, 32.5], [1.02, 5.22, 28.73], [2.26, 9.45, 30.31], [4.22, 4.8, 50.83], [5.74, 6.96, 50.75], [4.1, 8.42, 48.98], [2.28, 5.82, 49.06], [4.07, 4.59, 46.74], [6.06, 7.41, 46.7], [4.16, 8.49, 44.76], [2.38, 5.98, 44.76], [4.16, 4.72, 42.72], [5.94, 7.24, 42.72], [4.16, 8.49, 40.69], [2.38, 5.98, 40.69], [4.16, 4.72, 38.65], [5.94, 7.24, 38.65], [4.16, 8.49, 36.61], [2.38, 5.98, 36.61], [4.07, 4.87, 34.42], [5.98, 7.12, 34.53], [3.84, 8.52, 32.41], [2.35, 6.17, 32.66], [3.96, 5.44, 30.21], [5.51, 7.73, 30.14], [-2.89, 9.83, 50.83], [2.18, 1.93, 50.75], [0.54, 3.39, 48.98], [9.39, 0.79, 49.06], [-3.05, 9.62, 46.74], [2.5, 2.38, 46.7], [0.61, 3.46, 44.76], [9.5, 0.95, 44.76], [-2.95, 9.75, 42.72], [2.38, 2.21, 42.72], [0.61, 3.46, 40.69], [9.5, 0.95, 40.69], [-2.95, 9.75, 38.65], [2.38, 2.21, 38.65], [0.61, 3.46, 36.61], [9.5, 0.95, 36.61], [-2.73, 9.81, 34.48], [2.37, 2.15, 34.68], [0.61, 3.39, 32.55], [9.85, 0.92, 32.46], [-2.93, 9.81, 30.4], [2.28, 1.98, 30.13], [7.78, 2.29, 50.83], [-1.37, 4.45, 50.75], [7.66, 5.9, 48.98], [5.84, 3.31, 49.06], [7.62, 2.08, 46.74], [-1.05, 4.89, 46.7], [7.72, 5.98, 44.76], [5.94, 3.46, 44.76], [7.72, 2.21, 42.72], [-1.17, 4.72, 42.72], [7.72, 5.98, 40.69], [5.94, 3.46, 40.69], [7.72, 2.21, 38.65], [-1.17, 4.72, 38.65], [7.72, 5.98, 36.61], [5.94, 3.46, 36.61], [7.69, 2.09, 34.84], [-1.2, 4.81, 34.37], [7.6, 6.15, 32.47], [5.62, 4.23, 31.95], [7.45, 2.25, 31.4], [-1.3, 4.05, 30.68]], "relaxed_positions_A": [[2.56, 2.53, 6.77], [6.32, 5.04, 7.47], [4.1, 2.23, 7.47], [5.38, 1.04, 7.57], [2.32, 5.17, 7.84], [-0.43, 5.06, 7.77], [0.99, 3.29, 8.06], [0.98, 6.77, 8.3], [4.29, 8.15, 8.44], [8.16, 1.79, 8.38], [9.82, 1.32, 8.03], [2.63, 8.53, 8.12], [7.59, 6.22, 8.53], [4.85, 3.75, 8.4], [4.89, 6.44, 8.43], [7.63, 3.52, 8.39], [0.24, 8.87, 9.01], [1.49, 1.21, 9.12], [-0.01, 0.18, 9.4], [-1.66, 5.09, 9.21], [3.52, 5.0, 9.26], [1.76, 10.02, 9.13], [7.11, 1.03, 9.63], [5.54, 8.97, 9.43], [2.28, 3.66, 10.03], [-0.49, 6.43, 10.08], [-0.56, 3.7, 10.09], [2.34, 6.36, 10.16], [-2.67, 8.69, 10.29], [4.42, 1.46, 10.29], [6.35, 6.92, 10.33], [6.22, 3.09, 10.38], [2.61, 1.88, 10.38], [-0.85, 8.24, 10.3], [4.83, 4.97, 10.76], [7.64, 5.02, 10.81], [2.27, 9.33, 11.04], [10.12, 0.77, 11.13], [0.89, 5.03, 11.44], [7.97, 0.0, 11.53], [2.67, 7.58, 11.48], [9.74, 2.55, 11.46], [4.48, 7.76, 11.82], [7.96, 2.33, 11.87], [-0.49, 8.73, 12.07], [2.25, 1.33, 12.1], [4.44, 0.62, 12.49], [-2.65, 9.42, 12.54], [8.01, 5.63, 12.51], [4.44, 4.42, 12.49], [5.45, 2.86, 12.53], [7.01, 7.2, 12.53], [0.12, 3.26, 12.79], [1.66, 6.8, 12.79], [-0.87, 5.91, 12.88], [2.65, 4.15, 12.88], [5.8, 9.47, 13.38], [6.64, 0.59, 13.38], [7.11, 2.51, 13.61], [1.78, 2.51, 13.61], [5.34, 7.54, 13.61], [0.0, 7.54, 13.61], [4.87, 5.62, 13.85], [7.58, 4.44, 13.85], [0.87, 9.18, 14.34], [0.91, 0.88, 14.34], [3.43, 1.77, 14.43], [-1.66, 8.29, 14.43], [8.77, 2.18, 14.67], [3.68, 7.88, 14.67], [-0.89, 4.4, 14.7], [2.67, 5.66, 14.7], [2.67, 9.43, 14.7], [9.78, 0.63, 14.7], [0.47, 6.38, 15.16], [1.31, 3.68, 15.16], [6.21, 7.36, 15.39], [6.24, 2.7, 15.39], [2.67, 0.0, 15.79], [6.22, 5.03, 15.79], [-2.67, 7.54, 15.79], [4.45, 2.51, 15.79], [8.42, 5.79, 16.18], [4.03, 4.27, 16.18], [9.42, 0.05, 16.42], [3.03, 10.01, 16.42], [4.45, 8.17, 16.88], [8.0, 1.89, 16.88], [0.89, 3.14, 16.88], [0.89, 6.92, 16.88], [2.69, 6.48, 16.91], [-0.91, 3.58, 16.91], [4.08, 1.31, 17.15], [-2.3, 8.75, 17.15], [1.25, 1.37, 17.24], [0.52, 8.69, 17.24], [7.24, 3.95, 17.73], [5.21, 6.11, 17.73], [3.56, 5.03, 17.97], [5.34, 0.0, 17.97], [0.0, 0.0, 17.97], [-1.78, 5.03, 17.97], [-0.12, 6.11, 18.2], [1.9, 3.95, 18.2], [5.86, 8.69, 18.69], [6.59, 1.37, 18.69], [3.03, 8.75, 18.79], [9.42, 1.31, 18.79], [4.43, 3.58, 19.02], [8.02, 6.48, 19.02], [2.67, 1.89, 19.06], [-0.89, 8.17, 19.06], [6.22, 6.92, 19.06], [6.22, 3.14, 19.06], [-2.3, 10.01, 19.51], [4.08, 0.05, 19.51], [-1.31, 4.27, 19.75], [3.09, 5.79, 19.75], [8.0, 0.0, 20.14], [0.89, 5.03, 20.14], [-0.89, 2.51, 20.14], [2.67, 7.54, 20.14], [0.91, 2.7, 20.54], [0.87, 7.36, 20.54], [6.64, 3.68, 20.78], [5.8, 6.38, 20.78], [8.0, 5.66, 21.23], [4.45, 4.4, 21.23], [4.45, 0.63, 21.23], [-2.67, 9.43, 21.23], [-1.66, 7.88, 21.27], [3.43, 2.18, 21.27], [3.68, 8.29, 21.5], [8.77, 1.77, 21.5], [6.24, 0.88, 21.6], [6.21, 9.18, 21.6], [2.25, 4.44, 22.09], [-0.47, 5.62, 22.09], [0.0, 7.54, 22.32], [5.34, 7.54, 22.32], [1.78, 2.51, 22.32], [7.11, 2.51, 22.32], [1.31, 0.59, 22.56], [0.47, 9.47, 22.56], [7.98, 4.15, 23.05], [4.46, 5.91, 23.05], [6.99, 6.8, 23.14], [5.46, 3.26, 23.14], [1.67, 7.21, 23.39], [0.12, 2.85, 23.4], [2.68, 9.42, 23.39], [9.79, 0.63, 23.43], [-0.88, 4.4, 23.44], [2.67, 5.66, 23.4], [7.59, 1.33, 23.85], [4.87, 8.7, 23.89], [2.62, 2.31, 24.11], [-0.87, 7.76, 24.09], [6.24, 5.03, 24.5], [2.65, 0.01, 24.45], [4.39, 2.58, 24.48], [-2.67, 7.57, 24.47], [4.83, 0.8, 24.77], [-3.05, 9.32, 24.97], [2.31, 5.04, 25.08], [-0.53, 4.95, 25.17], [0.92, 3.14, 25.66], [0.99, 6.89, 25.64], [4.44, 8.17, 25.62], [7.99, 1.85, 25.57], [9.78, 1.42, 25.66], [2.64, 8.68, 25.67], [7.7, 6.37, 25.82], [4.8, 3.75, 25.82], [4.87, 6.41, 25.93], [7.59, 3.59, 25.91], [0.13, 9.02, 26.46], [1.66, 1.08, 26.64], [-0.02, 0.07, 26.81], [8.88, 4.99, 26.7], [3.57, 5.07, 26.7], [5.23, 0.17, 26.49], [6.95, 0.98, 26.85], [5.46, 8.94, 26.96], [2.39, 3.64, 27.39], [-0.58, 6.48, 27.4], [-0.51, 3.71, 27.52], [2.32, 6.35, 27.38], [-2.75, 8.66, 27.9], [4.52, 1.45, 27.68], [6.34, 6.73, 27.75], [6.17, 3.22, 27.75], [2.76, 1.89, 27.95], [-1.13, 8.18, 27.44], [4.86, 4.99, 28.2], [7.61, 5.0, 28.09], [9.97, 0.92, 28.57], [4.36, 10.0, 28.65], [9.47, 2.72, 28.91], [7.67, 2.14, 29.16], [0.65, 7.31, 50.86], [2.17, 9.48, 50.78], [4.08, 0.87, 49.02], [-1.29, 8.34, 49.1], [0.5, 7.1, 46.77], [2.49, 9.92, 46.74], [4.15, 0.95, 44.79], [-1.19, 8.49, 44.79], [0.59, 7.24, 42.76], [2.37, 9.75, 42.76], [4.15, 0.95, 40.72], [-1.19, 8.49, 40.72], [0.59, 7.24, 38.68], [2.37, 9.75, 38.68], [4.15, 0.95, 36.64], [-1.19, 8.49, 36.64], [0.49, 7.21, 34.54], [2.39, 9.91, 34.62], [4.05, 0.83, 32.3], [-1.07, 8.65, 32.55], [1.02, 5.19, 28.78], [2.37, 9.71, 30.55], [4.21, 4.8, 50.86], [5.72, 6.96, 50.78], [4.08, 8.42, 49.02], [2.26, 5.82, 49.1], [4.05, 4.59, 46.77], [6.04, 7.41, 46.74], [4.15, 8.49, 44.79], [2.37, 5.98, 44.79], [4.15, 4.72, 42.76], [5.93, 7.24, 42.76], [4.15, 8.49, 40.72], [2.37, 5.98, 40.72], [4.15, 4.72, 38.68], [5.93, 7.24, 38.68], [4.15, 8.49, 36.64], [2.37, 5.98, 36.64], [4.05, 4.85, 34.47], [6.0, 7.12, 34.57], [3.9, 8.52, 32.56], [2.32, 6.18, 32.71], [3.92, 5.46, 30.28], [5.49, 7.75, 30.19], [-2.91, 9.83, 50.86], [2.17, 1.93, 50.78], [0.53, 3.39, 49.02], [9.38, 0.79, 49.1], [-3.06, 9.62, 46.77], [2.49, 2.38, 46.74], [0.59, 3.46, 44.79], [9.48, 0.95, 44.79], [-2.97, 9.75, 42.76], [2.37, 2.21, 42.76], [0.59, 3.46, 40.72], [9.48, 0.95, 40.72], [-2.97, 9.75, 38.68], [2.37, 2.21, 38.68], [0.59, 3.46, 36.64], [9.48, 0.95, 36.64], [-2.79, 9.78, 34.54], [2.37, 2.14, 34.7], [0.59, 3.4, 32.58], [9.84, 0.88, 32.47], [-2.89, 9.79, 30.45], [2.3, 2.01, 30.17], [7.76, 2.28, 50.86], [-1.39, 4.45, 50.78], [7.64, 5.9, 49.02], [5.82, 3.31, 49.1], [7.61, 2.08, 46.77], [-1.07, 4.89, 46.74], [7.7, 5.98, 44.79], [5.93, 3.46, 44.79], [7.7, 2.21, 42.76], [-1.19, 4.72, 42.76], [7.7, 5.98, 40.72], [5.93, 3.46, 40.72], [7.7, 2.21, 38.68], [-1.19, 4.72, 38.68], [7.7, 5.98, 36.64], [5.93, 3.46, 36.64], [7.69, 2.13, 34.88], [-1.26, 4.77, 34.39], [7.59, 6.12, 32.5], [5.56, 4.21, 31.99], [7.43, 2.21, 31.48], [-1.28, 4.1, 30.71]], "largest_force_eV_per_A": 0.041}, "notes_on_the_results": {"warnings": ["Gd₃Ga₅O₁₂'s bare levels, and so the dipole, are those of its partly filled plane, and may be far from a real surface's. So may the line-up, where the crystals hardly bond.", "Spin–orbit coupling may close or invert PbS's gap, so its edges may be out by a few tenths of an eV.", "The joined cell has rearranged, moving an atom of Pb in PbS by 2.7 Å, and another search could end elsewhere.", "The crystals have begun to react or mix, and the values include that. These atoms have lost at least half of their shortest bonds to their own crystal, and are bonded to the other: 1 Pb of PbS (from S to O).", "The comparison with measurements had no search of the whole zone, and took every spin–orbit shift from r²SCAN, so it doesn't test how the edges of PbS are found here."]}, "run_times": ["structure search with the learned potential PET-MAD and D3 (288 atoms): 1,854 s on 16 vCPUs (AMD EPYC).", "r²SCAN+rVV10 potentials and edges of a bulk crystal in our DFT code (80 atoms): 51 s on 16 vCPUs (Intel Xeon).", "HSE06 band edges of a bulk crystal in our DFT code (80 atoms): 494 s on 60 vCPUs (AMD EPYC).", "r²SCAN+rVV10 potentials and edges of a bulk crystal in our DFT code (2 atoms): 5 s on 16 vCPUs (AMD EPYC).", "HSE06 band edges of a bulk crystal in our DFT code (2 atoms): 8 s on 16 vCPUs (AMD EPYC).", "r²SCAN+rVV10 relaxation of a slab in our DFT code (288 atoms): 1,883 s on 60 vCPUs (AMD EPYC).", "r²SCAN+rVV10 single point of a slab in our DFT code (288 atoms): 520 s on 60 vCPUs (AMD EPYC).", "r²SCAN+rVV10 relaxation of a slab in our DFT code (200 atoms): 2,317 s on 16 vCPUs (AMD EPYC).", "r²SCAN+rVV10 single point of a slab in our DFT code (200 atoms): 588 s on 16 vCPUs (AMD EPYC).", "r²SCAN+rVV10 relaxation of a slab in our DFT code (88 atoms): 101 s on 16 vCPUs (AMD EPYC).", "r²SCAN+rVV10 single point of a slab in our DFT code (88 atoms): 36 s on 16 vCPUs (AMD EPYC).", "HSE06 band edges of Gd₃Ga₅O₁₂, at listed points and over the zone, in our DFT code (80 atoms): 77 s on 16 vCPUs (Intel Xeon).", "HSE06 band edges of PbS, at listed points and over the zone, in our DFT code (2 atoms): 9 s on 16 vCPUs (AMD EPYC).", "HSE06 band edges of PbS over the zone, without and with spin–orbit coupling, each started from r²SCAN, in our DFT code (2 atoms): 54 s on 16 vCPUs (Intel Xeon)."]}